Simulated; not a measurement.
{"material": "Pmc2₁ AlGaN₂(010) [wurtzite (10-10)] on Fm-3m PbSe(100)", "family": "junctions of semiconductors and insulators", "design": {"substrate": "PbSe", "film": "AlGaN2", "fit": 1}, "method": "One abrupt interface between two stoichiometric slabs in vacuum, at 0 K, with the film strained to the substrate. Indices are on the axes of each space group's standard setting. Each crystal was relaxed beforehand in r²SCAN+rVV10 in VASP. The learned potential PET-MAD ranked its faces and endings, and with D3 chose the arrangement, and but for magnetic metals and some other magnets set the film's thinning and inner displacements and each slab's far face, which DFT holds as they are. r²SCAN+rVV10 in our DFT code (PAW, 480 eV, dipole correction) relaxed up to 6 Å on each side of the interface, and the same atoms of each slab alone, for up to three pairs of endings. The values are those of the pair with the highest work of separation less the cost of its two cuts, which is the potential's less what the bare slabs gain in DFT. Band edges are those of the unstrained bulk crystals in HSE06, plus any spin–orbit shift, lined up by the atoms' potentials in each slab's middle, and followed to the interface along any field there. The spin–orbit shifts of PbSe are HSE06's own, on that build. They're how far the whole zone's edges move, against the mean potential, when the coupling is turned on. The spin–orbit shifts of AlGaN₂ are from r²SCAN in VASP.", "check_against_measurements": {"summary": "The valence offsets were compared with published measurements on 103 pairs, whatever face was measured, and the conduction offsets on 40, many of them derived from measured gaps. They were 0.91 and 0.93 eV off (root mean square). Half of the valence offsets were within 0.38 eV, but 19 missed by over 1 eV, and the worst by 3.9 eV. Sorted afterwards, those with a face that is said to be made neutral by a partly filled plane, or with a warning of a field, did no better than predicting no change, and those with a gap of over 6 eV were about 1.2 eV off. The work and the dipole are unchecked. About a fifth of the library was added after this comparison: most of its magnets, ordered alloys and semimetals, every crystal of over 24 atoms, and those with Pr, Nd or a noble gas.", "properties": {"valence offset": {"bar": "missed, with a mean error in a change of 0.92 eV, against a bar of 0.35 and 1.76 for predicting no change", "least_change_taken_as_resolved": "0.95 eV"}, "conduction offset": {"bar": "missed, with a mean error in a change of 0.70 eV, against a bar of 0.35 and 1.42 for predicting no change", "least_change_taken_as_resolved": "0.95 eV"}}}, "known_limit": "Our DFT code often warns that a k-mesh, which is shifted off Γ, lacks the crystal's symmetry. For 107 bulk crystals with that warning, the HSE06 gaps were within 0.1 eV of VASP's. Its effect on the slabs is untested.", "warnings": ["Under this face, AlGaN₂'s ordered cell has planes with unlike shares of Ga and Al, where a random alloy's are alike. So its bare levels and the values belong to this ordering and ending, and needn't be the alloy's.", "AlGaN₂ is a small ordered cell, which stands for a crystal whose mixed atoms are usually disordered. Its gap and band edges may differ from a random one's by a few tenths of an eV.", "Nothing tests how far the two crystals would react in time, or whether this interface could be grown. Other faces, endings or oxygen contents can give very different values."], "caution": "Some of these results are doubtful; see the notes after them.", "substrate": {"formula": "PbSe", "space_group": "Fm-3m", "lattice_lengths_A": [6.145, 6.145, 6.145], "face": "(100)", "cells_in_the_ending": 1, "outer_planes_before_relaxing": "PbSe, PbSe at 3.1 Å", "on_the_relaxed_bare_face": "each element's outermost atom lies at a depth of 0.0 Å for Se and 0.1 Å for Pb", "hse06_gap_eV": 0.15, "r2scan_rvv10_gap_without_spin_orbit_coupling_eV": 0.57, "spin_orbit_coupling_included": true, "bare_ionisation_energy_eV": 4.51, "bare_electron_affinity_eV": 4.36}, "film": {"formula": "AlGaN2", "space_group": "Pmc2_1", "lattice_lengths_A": [3.141, 5.435, 5.088], "face": "(010)", "cells_in_the_ending": 1, "outer_planes_before_relaxing": "GaN, AlN at 0.9 Å, AlN at 2.7 Å", "on_the_relaxed_bare_face": "each element's outermost atom lies at a depth of 0.0 Å for N, 0.2 Å for Ga and 0.8 Å for Al", "note": "The lattice lengths are the unstrained crystal's, and the bare levels the strained film's.", "hse06_gap_eV": 4.39, "r2scan_rvv10_gap_without_spin_orbit_coupling_eV": 3.55, "spin_orbit_coupling_included": true, "bare_ionisation_energy_eV": 6.85, "bare_electron_affinity_eV": 2.47}, "fit": "6 cells of AlGaN₂(010) on 5 of PbSe(100), with [100] along [001], in 94.4 Å² and 272 atoms; the film is strained by +0.7% and −2.2% in the plane and +0.7% along its normal", "values": {"valence_offset_eV": -1.74, "conduction_offset_eV": 2.49, "work_of_separation_J_per_m2": 0.87, "shortest_distance_across_A": 2.43, "interface_dipole_eV": 0.6, "alignment": "straddling (type I), with the lower conduction edge in PbSe and the higher valence edge in PbSe"}, "standard_errors": {}, "definitions": {"valence_offset_eV": "The film's valence edge less the substrate's.", "conduction_offset_eV": "The film's conduction edge less the substrate's.", "work_of_separation_J_per_m2": "The energy to part the interface into two relaxed slabs, with the film still strained.", "shortest_distance_across_A": "The shortest distance between an atom of the substrate and one of the film.", "interface_dipole_eV": "How far joining raises the film's levels against the substrate's, from where a common vacuum level puts them."}, "search": ["the learned potential PET-MAD, with D3's dispersion, relaxed 32 placings, and has a work of separation of 0.91 J/m² for this one", "PbSe ends, before relaxing and in one cell of its face, in PbSe, PbSe at 3.1 Å", "AlGaN₂ ends, before relaxing and in one cell of its face, in GaN, AlN at 0.9 Å, AlN at 2.7 Å", "AlGaN₂'s indices are on its ordered cell's axes, and its (010) is the (10-10) face of its parent wurtzite"], "other_endings": [], "bonding": "shortest distance across 2.43 Å (N–Pb, the film's atom first); contacts within 1.17 times their covalent radii and 0.7 Å of both atoms' shortest: N–Pb 3.2 per nm² at 2.43–2.52 Å, Ga–Se 3.2 per nm² at 2.50–2.59 Å, Ga–Pb 1.1 per nm² at 3.08 Å", "structure": {"cell_A": [[4.345, 4.345, 0.0], [-13.036, 8.69, 0.0], [0.0, 0.0, 57.6]], "symbols": "Pb Se Pb Se Pb Se Pb Se Pb Se Pb Se Pb Se Pb Se Pb Se Pb Se Pb Se Pb Se Pb Se Pb Se Pb Se Pb Se Pb Se Pb Se Pb Se Pb Se Pb Se Pb Se Pb Se Pb Se Pb Se Pb Se Pb Se Pb Se Pb Se Pb Se Pb Se Pb Se Pb Se Pb Se Pb Se Pb Se Pb Se Pb Se Pb Se Pb Se Ga N Al N N Al N Ga Ga N Al N N Al N Ga Ga N Al N N Al N Ga Ga N Al N N Al N Ga Ga N Al N N Al N Ga Ga N Al N N Al N Ga Ga N Al N N Al N Ga Ga N Al N N Al N Ga Ga N Al N N Al N Ga Ga N Al N N Al N Ga Ga N Al N N Al N Ga Ga N Al N N Al N Ga Ga N Al N N Al N Ga Ga N Al N N Al N Ga Ga N Al N N Al N Ga Ga N Al N N Al N Ga Ga N Al N N Al N Ga Ga N Al N N Al N Ga Ga N Al N N Al N Ga Ga N Al N N Al N Ga Ga N Al N N Al N Ga Ga N Al N N Al N Ga Ga N Al N N Al N Ga Ga N Al N N Al N Ga", "substrate_atoms": 80, "positions_from_the_learned_potential_A": [[-6.52, 10.86, 6.75], [-8.69, 8.68, 6.73], [-8.69, 8.69, 9.63], [-6.52, 10.86, 9.63], [-6.52, 10.86, 12.84], [-8.69, 8.69, 12.84], [-8.69, 8.69, 15.91], [-6.52, 10.86, 15.91], [-6.52, 10.86, 18.98], [-8.69, 8.69, 18.98], [-8.69, 8.69, 22.05], [-6.52, 10.86, 22.05], [-6.41, 10.74, 25.21], [-8.72, 8.76, 25.13], [-8.99, 9.26, 28.83], [-6.32, 10.72, 28.58], [-2.18, 6.52, 6.75], [-4.35, 4.34, 6.73], [-4.35, 4.34, 9.63], [-2.18, 6.51, 9.63], [-2.17, 6.52, 12.84], [-4.35, 4.35, 12.84], [-4.35, 4.35, 15.91], [-2.17, 6.52, 15.91], [-2.17, 6.52, 18.98], [-4.35, 4.35, 18.98], [-4.35, 4.35, 22.05], [-2.17, 6.52, 22.05], [-2.12, 6.5, 25.07], [-4.3, 4.4, 25.38], [-4.64, 4.73, 28.19], [-2.03, 6.72, 28.4], [-6.52, 6.52, 6.75], [-4.35, 8.68, 6.73], [-4.35, 8.69, 9.63], [-6.52, 6.51, 9.63], [-6.52, 6.52, 12.84], [-4.35, 8.69, 12.84], [-4.35, 8.69, 15.91], [-6.52, 6.52, 15.91], [-6.52, 6.52, 18.98], [-4.35, 8.69, 18.98], [-4.35, 8.69, 22.05], [-6.52, 6.52, 22.05], [-6.65, 6.56, 25.15], [-4.36, 8.64, 25.03], [-4.3, 8.63, 28.4], [-6.74, 6.49, 27.94], [2.17, 2.17, 6.75], [-8.69, 13.03, 6.73], [4.34, 4.34, 9.63], [2.17, 2.17, 9.63], [2.17, 2.17, 12.84], [0.0, 0.0, 12.84], [0.0, 0.0, 15.91], [2.17, 2.17, 15.91], [2.17, 2.17, 18.98], [0.0, 0.0, 18.98], [0.0, 0.0, 22.05], [2.17, 2.17, 22.05], [2.18, 2.23, 25.03], [-12.96, 8.67, 25.1], [0.05, 0.13, 28.0], [2.06, 2.52, 28.27], [-2.18, 2.17, 6.75], [-0.0, 4.34, 6.73], [-0.0, 4.34, 9.63], [-2.18, 2.17, 9.63], [-2.17, 2.17, 12.84], [-0.0, 4.35, 12.84], [-0.0, 4.35, 15.91], [-2.17, 2.17, 15.91], [-2.17, 2.17, 18.98], [-0.0, 4.35, 18.98], [-0.0, 4.35, 22.05], [-2.17, 2.17, 22.05], [-2.13, 2.18, 25.29], [-0.0, 4.38, 25.06], [-0.03, 4.67, 28.53], [-1.97, 2.1, 28.13], [0.24, 4.6, 50.64], [1.5, 3.34, 50.87], [0.83, 1.84, 50.08], [-10.87, 9.2, 49.96], [0.36, 2.31, 48.25], [-0.97, 3.64, 48.15], [-9.73, 10.23, 47.3], [1.91, 2.93, 47.29], [0.11, 4.73, 45.46], [1.5, 3.35, 45.43], [0.84, 1.83, 44.54], [-10.86, 9.18, 44.49], [0.36, 2.3, 42.78], [-0.97, 3.64, 42.73], [-9.72, 10.23, 41.84], [1.92, 2.92, 41.81], [0.11, 4.73, 39.98], [1.5, 3.35, 39.96], [0.84, 1.83, 39.06], [-10.86, 9.18, 39.02], [0.36, 2.3, 37.3], [-0.97, 3.64, 37.26], [-9.72, 10.23, 36.36], [1.92, 2.92, 36.34], [0.1, 4.74, 34.53], [1.49, 3.35, 34.5], [0.85, 1.84, 33.63], [-10.86, 9.19, 33.58], [0.4, 2.34, 31.8], [-0.97, 3.65, 31.77], [-9.65, 10.15, 30.95], [2.04, 2.79, 30.89], [-9.18, 9.67, 50.64], [-7.91, 8.41, 50.87], [-8.59, 6.91, 50.08], [-7.25, 5.58, 49.96], [-9.05, 7.38, 48.25], [-10.38, 8.7, 48.15], [-6.11, 6.61, 47.3], [-7.5, 8.0, 47.29], [-9.3, 9.8, 45.46], [-7.91, 8.42, 45.43], [-8.57, 6.9, 44.54], [-7.24, 5.56, 44.49], [-9.05, 7.37, 42.78], [-10.38, 8.71, 42.73], [-6.1, 6.61, 41.84], [-7.49, 7.99, 41.81], [-9.3, 9.8, 39.98], [-7.91, 8.42, 39.96], [-8.57, 6.9, 39.06], [-7.24, 5.56, 39.02], [-9.05, 7.37, 37.3], [-10.38, 8.71, 37.26], [-6.1, 6.61, 36.36], [-7.49, 7.99, 36.34], [-9.3, 9.8, 34.53], [-7.92, 8.4, 34.48], [-8.58, 6.87, 33.64], [-7.25, 5.54, 33.54], [-9.07, 7.37, 31.83], [-10.4, 8.7, 31.82], [-6.07, 6.59, 30.98], [-7.35, 7.84, 31.22], [-5.56, 6.05, 50.64], [-4.29, 4.79, 50.87], [-0.62, 7.64, 50.08], [0.72, 6.3, 49.96], [-5.43, 3.75, 48.25], [-6.76, 5.08, 48.15], [-2.49, 2.99, 47.3], [-3.88, 4.38, 47.29], [-5.68, 6.18, 45.46], [-4.29, 4.8, 45.43], [-0.61, 7.63, 44.54], [0.73, 6.28, 44.49], [-5.43, 3.75, 42.78], [-6.76, 5.09, 42.73], [-2.48, 2.98, 41.84], [-3.87, 4.37, 41.81], [-5.68, 6.18, 39.98], [-4.29, 4.8, 39.96], [-0.61, 7.63, 39.06], [0.73, 6.28, 39.02], [-5.43, 3.75, 37.3], [-6.76, 5.09, 37.26], [-2.48, 2.98, 36.36], [-3.87, 4.37, 36.34], [-5.69, 6.18, 34.5], [-4.3, 4.79, 34.47], [-0.62, 7.61, 33.61], [0.72, 6.27, 33.54], [-5.47, 3.74, 31.79], [-6.8, 5.09, 31.72], [-2.49, 3.0, 31.0], [-3.77, 4.28, 31.17], [-1.93, 2.43, 50.64], [-0.67, 1.17, 50.87], [3.0, 4.02, 50.08], [-8.7, 11.37, 49.96], [2.54, 4.48, 48.25], [1.21, 5.81, 48.15], [-11.91, 8.06, 47.3], [-0.26, 0.76, 47.29], [-2.06, 2.56, 45.46], [-0.67, 1.18, 45.43], [3.01, 4.01, 44.54], [-8.69, 11.35, 44.49], [2.54, 4.47, 42.78], [1.2, 5.82, 42.73], [-11.9, 8.05, 41.84], [-0.25, 0.75, 41.81], [-2.06, 2.56, 39.98], [-0.67, 1.18, 39.96], [3.01, 4.01, 39.06], [-8.69, 11.35, 39.02], [2.54, 4.47, 37.3], [1.2, 5.82, 37.26], [-11.9, 8.05, 36.36], [-0.25, 0.75, 36.34], [-2.08, 2.57, 34.5], [-0.68, 1.17, 34.46], [3.0, 3.98, 33.63], [-8.7, 11.36, 33.57], [2.5, 4.43, 31.79], [1.19, 5.82, 31.74], [-11.92, 8.08, 30.99], [-0.16, 0.66, 31.2], [-7.0, 11.85, 50.64], [-5.74, 10.58, 50.87], [-6.41, 9.09, 50.08], [-5.08, 7.75, 49.96], [-6.88, 9.55, 48.25], [-8.21, 10.88, 48.15], [-3.94, 8.78, 47.3], [-5.33, 10.17, 47.29], [-7.13, 11.97, 45.46], [-5.74, 10.59, 45.43], [-6.4, 9.08, 44.54], [-5.07, 7.73, 44.49], [-6.88, 9.54, 42.78], [-8.21, 10.88, 42.73], [-3.93, 8.78, 41.84], [-5.32, 10.16, 41.81], [-7.13, 11.97, 39.98], [-5.74, 10.59, 39.96], [-6.4, 9.08, 39.06], [-5.07, 7.73, 39.02], [-6.88, 9.54, 37.3], [-8.21, 10.88, 37.26], [-3.93, 8.78, 36.36], [-5.32, 10.16, 36.34], [-7.14, 11.98, 34.53], [-5.76, 10.59, 34.5], [-6.38, 9.07, 33.65], [-5.05, 7.74, 33.56], [-6.88, 9.55, 31.87], [-8.2, 10.89, 31.8], [-4.0, 8.82, 30.84], [-5.35, 10.16, 30.9], [-3.38, 8.22, 50.64], [-2.12, 6.96, 50.87], [-2.79, 5.46, 50.08], [-1.46, 4.13, 49.96], [-3.26, 5.93, 48.25], [-4.59, 7.26, 48.15], [-0.32, 5.16, 47.3], [-1.71, 6.55, 47.29], [-3.51, 8.35, 45.46], [-2.12, 6.97, 45.43], [-2.78, 5.45, 44.54], [-1.45, 4.11, 44.49], [-3.26, 5.92, 42.78], [-4.59, 7.26, 42.73], [-0.31, 5.16, 41.84], [-1.7, 6.54, 41.81], [-3.51, 8.35, 39.98], [-2.12, 6.97, 39.96], [-2.78, 5.45, 39.06], [-1.45, 4.11, 39.02], [-3.26, 5.92, 37.3], [-4.59, 7.26, 37.26], [-0.31, 5.16, 36.36], [-1.7, 6.54, 36.34], [-3.51, 8.35, 34.52], [-2.13, 6.97, 34.49], [-2.76, 5.46, 33.62], [-1.43, 4.12, 33.55], [-3.24, 5.96, 31.82], [-4.59, 7.29, 31.75], [-0.3, 5.13, 30.87], [-1.65, 6.48, 30.88]], "relaxed_positions_A": [[-6.52, 10.86, 6.75], [-8.69, 8.68, 6.73], [-8.69, 8.69, 9.63], [-6.52, 10.86, 9.63], [-6.52, 10.86, 12.84], [-8.69, 8.69, 12.84], [-8.69, 8.69, 15.91], [-6.52, 10.86, 15.91], [-6.52, 10.86, 18.98], [-8.69, 8.69, 18.98], [-8.69, 8.69, 22.05], [-6.52, 10.86, 22.05], [-6.4, 10.79, 25.13], [-8.73, 8.8, 25.19], [-8.97, 9.27, 28.8], [-6.24, 10.81, 28.61], [-2.18, 6.52, 6.75], [-4.35, 4.34, 6.73], [-4.35, 4.34, 9.63], [-2.18, 6.51, 9.63], [-2.17, 6.52, 12.84], [-4.35, 4.35, 12.84], [-4.35, 4.35, 15.91], [-2.17, 6.52, 15.91], [-2.17, 6.52, 18.98], [-4.35, 4.35, 18.98], [-4.35, 4.35, 22.05], [-2.17, 6.52, 22.05], [-2.13, 6.53, 25.03], [-4.3, 4.4, 25.38], [-4.59, 4.73, 28.18], [-2.06, 6.7, 28.41], [-6.52, 6.52, 6.75], [-4.35, 8.68, 6.73], [-4.35, 8.69, 9.63], [-6.52, 6.51, 9.63], [-6.52, 6.52, 12.84], [-4.35, 8.69, 12.84], [-4.35, 8.69, 15.91], [-6.52, 6.52, 15.91], [-6.52, 6.52, 18.98], [-4.35, 8.69, 18.98], [-4.35, 8.69, 22.05], [-6.52, 6.52, 22.05], [-6.63, 6.64, 25.14], [-4.32, 8.69, 25.04], [-4.26, 8.7, 28.34], [-6.63, 6.58, 27.94], [2.17, 2.17, 6.75], [-8.69, 13.03, 6.73], [4.34, 4.34, 9.63], [2.17, 2.17, 9.63], [2.17, 2.17, 12.84], [0.0, 0.0, 12.84], [0.0, 0.0, 15.91], [2.17, 2.17, 15.91], [2.17, 2.17, 18.98], [0.0, 0.0, 18.98], [0.0, 0.0, 22.05], [2.17, 2.17, 22.05], [2.17, 2.25, 24.99], [-12.96, 8.7, 25.09], [0.04, 0.16, 27.97], [2.07, 2.51, 28.29], [-2.18, 2.17, 6.75], [-0.0, 4.34, 6.73], [-0.0, 4.34, 9.63], [-2.18, 2.17, 9.63], [-2.17, 2.17, 12.84], [0.0, 4.35, 12.84], [0.0, 4.35, 15.91], [-2.17, 2.17, 15.91], [-2.17, 2.17, 18.98], [0.0, 4.35, 18.98], [0.0, 4.35, 22.05], [-2.17, 2.17, 22.05], [-2.15, 2.23, 25.26], [0.0, 4.41, 25.08], [-0.04, 4.67, 28.49], [-1.96, 2.13, 28.14], [0.23, 4.56, 50.65], [1.49, 3.3, 50.88], [0.82, 1.8, 50.09], [-10.88, 9.16, 49.98], [0.36, 2.27, 48.26], [-0.97, 3.6, 48.16], [-9.74, 10.19, 47.31], [1.9, 2.89, 47.3], [0.1, 4.69, 45.47], [1.49, 3.31, 45.44], [0.83, 1.79, 44.55], [-10.87, 9.14, 44.5], [0.36, 2.26, 42.79], [-0.98, 3.6, 42.74], [-9.73, 10.19, 41.85], [1.91, 2.88, 41.82], [0.1, 4.69, 39.99], [1.49, 3.31, 39.97], [0.83, 1.79, 39.08], [-10.87, 9.14, 39.03], [0.36, 2.26, 37.31], [-0.98, 3.6, 37.27], [-9.73, 10.19, 36.37], [1.91, 2.88, 36.35], [0.1, 4.7, 34.53], [1.48, 3.31, 34.51], [0.84, 1.81, 33.62], [-10.87, 9.16, 33.6], [0.38, 2.31, 31.81], [-0.99, 3.63, 31.76], [-9.68, 10.13, 30.97], [2.01, 2.76, 30.87], [-9.18, 9.63, 50.65], [-7.92, 8.37, 50.88], [-8.59, 6.87, 50.09], [-7.26, 5.54, 49.98], [-9.06, 7.34, 48.26], [-10.39, 8.66, 48.16], [-6.12, 6.57, 47.31], [-7.51, 7.96, 47.3], [-9.31, 9.76, 45.47], [-7.92, 8.38, 45.44], [-8.58, 6.86, 44.55], [-7.25, 5.52, 44.5], [-9.06, 7.33, 42.79], [-10.39, 8.67, 42.74], [-6.11, 6.57, 41.85], [-7.5, 7.95, 41.82], [-9.31, 9.76, 39.99], [-7.92, 8.38, 39.97], [-8.58, 6.86, 39.08], [-7.25, 5.52, 39.03], [-9.06, 7.33, 37.31], [-10.39, 8.67, 37.27], [-6.11, 6.57, 36.37], [-7.5, 7.95, 36.35], [-9.31, 9.76, 34.53], [-7.92, 8.37, 34.5], [-8.59, 6.84, 33.64], [-7.26, 5.51, 33.56], [-9.09, 7.34, 31.86], [-10.42, 8.68, 31.82], [-6.11, 6.57, 31.01], [-7.39, 7.84, 31.18], [-5.56, 6.01, 50.65], [-4.3, 4.75, 50.88], [-0.63, 7.6, 50.09], [0.71, 6.26, 49.98], [-5.44, 3.71, 48.26], [-6.77, 5.04, 48.16], [-2.5, 2.95, 47.31], [-3.89, 4.34, 47.3], [-5.69, 6.14, 45.47], [-4.3, 4.76, 45.44], [-0.62, 7.59, 44.55], [0.72, 6.24, 44.5], [-5.44, 3.71, 42.79], [-6.77, 5.05, 42.74], [-2.49, 2.94, 41.85], [-3.88, 4.33, 41.82], [-5.69, 6.14, 39.99], [-4.3, 4.76, 39.97], [-0.62, 7.59, 39.08], [0.72, 6.24, 39.03], [-5.44, 3.71, 37.31], [-6.77, 5.05, 37.27], [-2.49, 2.94, 36.37], [-3.88, 4.33, 36.35], [-5.69, 6.14, 34.5], [-4.3, 4.75, 34.48], [-0.63, 7.57, 33.6], [0.71, 6.24, 33.56], [-5.49, 3.71, 31.81], [-6.83, 5.06, 31.72], [-2.53, 2.99, 31.04], [-3.82, 4.27, 31.12], [-1.94, 2.39, 50.65], [-0.68, 1.13, 50.88], [2.99, 3.98, 50.09], [-8.71, 11.33, 49.98], [2.53, 4.44, 48.26], [1.2, 5.77, 48.16], [-11.91, 8.02, 47.31], [-0.27, 0.72, 47.3], [-2.07, 2.52, 45.47], [-0.68, 1.13, 45.44], [3.0, 3.97, 44.55], [-8.7, 11.31, 44.5], [2.53, 4.43, 42.79], [1.2, 5.78, 42.74], [-11.91, 8.01, 41.85], [-0.26, 0.71, 41.82], [-2.07, 2.52, 39.99], [-0.68, 1.13, 39.97], [3.0, 3.97, 39.08], [-8.7, 11.31, 39.03], [2.53, 4.43, 37.31], [1.2, 5.78, 37.27], [-11.91, 8.01, 36.37], [-0.26, 0.71, 36.35], [-2.08, 2.53, 34.5], [-0.69, 1.14, 34.48], [2.98, 3.95, 33.62], [-8.71, 11.32, 33.59], [2.48, 4.41, 31.8], [1.16, 5.79, 31.74], [-11.95, 8.06, 31.03], [-0.2, 0.65, 31.17], [-7.01, 11.81, 50.65], [-5.75, 10.54, 50.88], [-6.42, 9.05, 50.09], [-5.09, 7.71, 49.98], [-6.89, 9.51, 48.26], [-8.22, 10.84, 48.16], [-3.95, 8.74, 47.31], [-5.34, 10.13, 47.3], [-7.14, 11.93, 45.47], [-5.75, 10.55, 45.44], [-6.41, 9.04, 44.55], [-5.07, 7.69, 44.5], [-6.88, 9.5, 42.79], [-8.22, 10.84, 42.74], [-3.94, 8.74, 41.85], [-5.33, 10.12, 41.82], [-7.14, 11.93, 39.99], [-5.75, 10.55, 39.97], [-6.41, 9.04, 39.08], [-5.07, 7.69, 39.03], [-6.88, 9.5, 37.31], [-8.22, 10.84, 37.27], [-3.94, 8.74, 36.37], [-5.33, 10.12, 36.35], [-7.15, 11.94, 34.53], [-5.76, 10.56, 34.52], [-6.39, 9.04, 33.64], [-5.06, 7.71, 33.57], [-6.9, 9.53, 31.88], [-8.23, 10.86, 31.81], [-4.02, 8.8, 30.85], [-5.37, 10.15, 30.9], [-3.39, 8.18, 50.65], [-2.13, 6.92, 50.88], [-2.8, 5.42, 50.09], [-1.46, 4.09, 49.98], [-3.26, 5.89, 48.26], [-4.59, 7.22, 48.16], [-0.33, 5.12, 47.31], [-1.72, 6.51, 47.3], [-3.52, 8.31, 45.47], [-2.13, 6.93, 45.44], [-2.79, 5.41, 44.55], [-1.45, 4.07, 44.5], [-3.26, 5.88, 42.79], [-4.6, 7.22, 42.74], [-0.32, 5.12, 41.85], [-1.71, 6.5, 41.82], [-3.52, 8.31, 39.99], [-2.13, 6.93, 39.97], [-2.79, 5.41, 39.08], [-1.45, 4.07, 39.03], [-3.26, 5.88, 37.31], [-4.6, 7.22, 37.27], [-0.32, 5.12, 36.37], [-1.71, 6.5, 36.35], [-3.51, 8.31, 34.53], [-2.13, 6.93, 34.51], [-2.78, 5.42, 33.61], [-1.44, 4.09, 33.57], [-3.26, 5.94, 31.83], [-4.61, 7.28, 31.75], [-0.32, 5.11, 30.87], [-1.68, 6.46, 30.87]], "largest_force_eV_per_A": 0.051}, "notes_on_the_results": {"warnings": ["Spin–orbit coupling may close or invert PbSe's gap, so its edges may be out by a few tenths of an eV.", "The comparison with measurements had no search of the whole zone, and took every spin–orbit shift from r²SCAN, so it doesn't test how the edges of PbSe are found here."]}, "run_times": ["structure search with the learned potential PET-MAD and D3 (272 atoms): 571 s on 16 vCPUs (AMD EPYC).", "r²SCAN+rVV10 potentials and edges of a bulk crystal in our DFT code, 2 runs (2 to 8 atoms): 4 to 5 s each on 16 vCPUs (AMD EPYC).", "HSE06 band edges of a bulk crystal in our DFT code, 2 runs (2 to 8 atoms): 6 to 7 s each on 16 vCPUs (AMD EPYC).", "r²SCAN+rVV10 relaxation of a slab in our DFT code (272 atoms): 977 s on 60 vCPUs (AMD EPYC).", "r²SCAN+rVV10 single point of a slab in our DFT code (272 atoms): 243 s on 60 vCPUs (AMD EPYC).", "r²SCAN+rVV10 relaxation of a slab in our DFT code, 2 runs (80 to 192 atoms): 90 to 317 s each on 16 vCPUs (AMD EPYC, Intel Xeon).", "r²SCAN+rVV10 single point of a slab in our DFT code, 2 runs (80 to 192 atoms): 60 to 118 s each on 16 vCPUs (AMD EPYC).", "HSE06 band edges of PbSe, at listed points and over the zone, in our DFT code (2 atoms): 9 s on 16 vCPUs (Intel Xeon).", "HSE06 band edges of PbSe over the zone, without and with spin–orbit coupling, each started from r²SCAN, in our DFT code (2 atoms): 41 s on 16 vCPUs (Intel Xeon).", "HSE06 band edges of AlGaN₂, at listed points and over the zone, in our DFT code (8 atoms): 20 s on 16 vCPUs (Intel Xeon)."]}